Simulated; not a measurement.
{"material": "R-3m AgScO₂(01-12) on R-3m KLaTe₂(01-12)", "family": "junctions of semiconductors and insulators", "design": {"substrate": "KLaTe2", "film": "AgScO2", "fit": 1}, "method": "One abrupt interface between two stoichiometric slabs in vacuum, at 0 K, with the film strained to the substrate. Indices are on the axes of each space group's standard setting. Each crystal was relaxed beforehand in r²SCAN+rVV10 in VASP. The learned potential PET-MAD ranked its faces and endings, and with D3 chose the arrangement, and but for magnetic metals and some other magnets set the film's thinning and inner displacements and each slab's far face, which DFT holds as they are. r²SCAN+rVV10 in our DFT code (PAW, 480 eV, dipole correction) relaxed up to 6 Å on each side of the interface, and the same atoms of each slab alone, for up to three pairs of endings. The values are those of the pair with the highest work of separation less the cost of its two cuts, which is the potential's less what the bare slabs gain in DFT. Band edges are those of the unstrained bulk crystals in HSE06, plus any spin–orbit shift from r²SCAN in VASP, lined up by the atoms' potentials in each slab's middle, and followed to the interface along any field there.", "check_against_measurements": {"summary": "The valence offsets were compared with published measurements on 103 pairs, whatever face was measured, and the conduction offsets on 40, many of them derived from measured gaps. They were 0.91 and 0.93 eV off (root mean square). Half of the valence offsets were within 0.38 eV, but 19 missed by over 1 eV, and the worst by 3.9 eV. Sorted afterwards, those with a face that is said to be made neutral by a partly filled plane, or with a warning of a field, did no better than predicting no change, and those with a gap of over 6 eV were about 1.2 eV off. The work and the dipole are unchecked. About a fifth of the library was added after this comparison: most of its magnets, ordered alloys and semimetals, every crystal of over 24 atoms, and those with Pr, Nd or a noble gas.", "properties": {"valence offset": {"bar": "missed, with a mean error in a change of 0.92 eV, against a bar of 0.35 and 1.76 for predicting no change", "least_change_taken_as_resolved": "0.95 eV"}, "conduction offset": {"bar": "missed, with a mean error in a change of 0.70 eV, against a bar of 0.35 and 1.42 for predicting no change", "least_change_taken_as_resolved": "0.95 eV"}}}, "known_limit": "Our DFT code often warns that a k-mesh, which is shifted off Γ, lacks the crystal's symmetry. For 107 bulk crystals with that warning, the HSE06 gaps were within 0.1 eV of VASP's. Its effect on the slabs is untested.", "warnings": ["Nothing tests how far the two crystals would react in time, or whether this interface could be grown. Other faces, endings or oxygen contents can give very different values."], "caution": "Some of these results are doubtful; see the notes after them.", "substrate": {"formula": "KLaTe2", "space_group": "R-3m", "lattice_lengths_A": [4.692, 4.692, 24.261], "face": "(01-12)", "cells_in_the_ending": 1, "outer_planes_before_relaxing": "Te, KLa at 1.8 Å (the cut goes through a plane of Te₂, and leaves it partly filled, with Te)", "on_the_relaxed_bare_face": "each element's outermost atom lies at a depth of 0.0 Å for Te, 1.7 Å for K and 1.8 Å for La", "hse06_gap_eV": 1.96, "r2scan_rvv10_gap_without_spin_orbit_coupling_eV": 1.93, "spin_orbit_coupling_included": true, "bare_ionisation_energy_eV": 5.99, "bare_electron_affinity_eV": 4.03}, "film": {"formula": "AgScO2", "space_group": "R-3m", "lattice_lengths_A": [3.199, 3.199, 18.572], "face": "(01-12)", "cells_in_the_ending": 1, "outer_planes_before_relaxing": "O, AgSc at 0.6 Å, O at 1.2 Å, O at 2.7 Å", "on_the_relaxed_bare_face": "each element's outermost atom lies at a depth of 0.0 Å for O, 0.7 Å for Sc and 0.7 Å for Ag", "note": "The lattice lengths are the unstrained crystal's, and the bare levels the strained film's.", "hse06_gap_eV": 3.52, "r2scan_rvv10_gap_without_spin_orbit_coupling_eV": 2.52, "spin_orbit_coupling_included": true, "bare_ionisation_energy_eV": 6.29, "bare_electron_affinity_eV": 2.76}, "fit": "6 cells of AgScO₂(01-12) on 3 of KLaTe₂(01-12), with [2-1-10] along [20-2-1], in 120.0 Å² and 228 atoms; the film is strained by +1.6% and −4.8% in the plane and +2.3% along its normal", "values": {"valence_offset_eV": -1.5, "conduction_offset_eV": 0.06, "work_of_separation_J_per_m2": 0.72, "shortest_distance_across_A": 2.18, "interface_dipole_eV": -1.2, "alignment": "between types I and II, as the two conduction edges are nearly level"}, "standard_errors": {}, "definitions": {"valence_offset_eV": "The film's valence edge less the substrate's.", "conduction_offset_eV": "The film's conduction edge less the substrate's.", "work_of_separation_J_per_m2": "The energy to part the interface into two relaxed slabs, with the film still strained.", "shortest_distance_across_A": "The shortest distance between an atom of the substrate and one of the film.", "interface_dipole_eV": "How far joining raises the film's levels against the substrate's, from where a common vacuum level puts them."}, "search": ["the learned potential PET-MAD, with D3's dispersion, relaxed 32 placings, and has a work of separation of 0.79 J/m² for this one", "KLaTe₂ ends, before relaxing and in one cell of its face, in Te, KLa at 1.8 Å (the cut goes through a plane of Te₂, and leaves it partly filled, with Te)", "AgScO₂ ends, before relaxing and in one cell of its face, in O, AgSc at 0.6 Å, O at 1.2 Å, O at 2.7 Å"], "other_endings": [], "bonding": "shortest distance across 2.18 Å (O–La, the film's atom first); contacts within 1.17 times their covalent radii and 0.7 Å of both atoms' shortest: O–La 2.5 per nm² at 2.18–2.44 Å, Ag–Te 4.2 per nm² at 2.69–3.03 Å, O–K 1.7 per nm² at 2.78–2.93 Å, Sc–Te 1.7 per nm² at 2.95–2.99 Å, Ag–La 0.8 per nm² at 3.45 Å, Sc–K 0.8 per nm² at 3.48 Å", "structure": {"cell_A": [[4.692, 8.529, 0.0], [-9.383, 8.529, 0.0], [0.0, 0.0, 51.2]], "symbols": "Te K La Te Te K La Te Te K La Te Te K La Te Te K La Te Te K La Te Te K La Te Te K La Te Te K La Te Te K La Te Te K La Te Te K La Te Te K La Te Te K La Te Te K La Te O Ag Sc O O Ag Sc O O Ag Sc O O Ag Sc O O Ag Sc O O Ag Sc O O Ag Sc O O Ag Sc O O Ag Sc O O Ag Sc O O Ag Sc O O Ag Sc O O Ag Sc O O Ag Sc O O Ag Sc O O Ag Sc O O Ag Sc O O Ag Sc O O Ag Sc O O Ag Sc O O Ag Sc O O Ag Sc O O Ag Sc O O Ag Sc O O Ag Sc O O Ag Sc O O Ag Sc O O Ag Sc O O Ag Sc O O Ag Sc O O Ag Sc O O Ag Sc O O Ag Sc O O Ag Sc O O Ag Sc O O Ag Sc O O Ag Sc O O Ag Sc O O Ag Sc O O Ag Sc O O Ag Sc O O Ag Sc O", "substrate_atoms": 60, "positions_from_the_learned_potential_A": [[-0.0, 8.81, 6.76], [-4.69, 11.82, 8.5], [-7.04, 7.9, 8.53], [-4.69, 14.9, 10.33], [-2.35, 10.28, 10.59], [-2.35, 13.19, 12.36], [-4.69, 8.92, 12.36], [-7.04, 7.66, 14.21], [-0.0, 11.47, 14.37], [-4.69, 14.48, 16.22], [-2.35, 10.21, 16.22], [-4.69, 8.95, 18.07], [-2.35, 12.76, 18.22], [-7.04, 7.24, 20.07], [-4.69, 11.5, 20.07], [-2.27, 10.25, 21.83], [-4.59, 5.51, 21.95], [-4.58, 8.62, 23.43], [-2.41, 12.92, 23.51], [-3.98, 11.18, 25.51], [-4.69, 8.81, 6.76], [-0.0, 3.29, 8.5], [2.34, 7.9, 8.53], [-0.0, 6.37, 10.33], [-7.04, 10.28, 10.59], [2.35, 4.66, 12.36], [-0.0, 0.39, 12.36], [2.35, 7.66, 14.21], [-4.69, 11.47, 14.37], [0.0, 5.95, 16.22], [-7.04, 10.21, 16.22], [0.0, 0.43, 18.07], [-7.04, 12.76, 18.22], [2.35, 7.24, 20.07], [0.0, 2.97, 20.07], [-7.05, 10.21, 21.87], [-4.87, 14.04, 22.1], [-8.87, 8.15, 24.29], [2.18, 4.0, 24.12], [-0.66, 2.65, 25.15], [-0.0, 0.28, 6.76], [-0.0, 11.82, 8.5], [-2.35, 7.9, 8.53], [-4.69, 6.37, 10.33], [2.34, 10.28, 10.59], [-2.35, 4.66, 12.36], [-0.0, 8.92, 12.36], [-2.35, 7.66, 14.21], [-0.0, 2.94, 14.37], [-4.69, 5.95, 16.22], [2.35, 10.21, 16.22], [0.0, 8.95, 18.07], [-2.35, 4.23, 18.22], [-2.35, 7.24, 20.07], [-0.0, 11.5, 20.07], [2.33, 10.25, 21.78], [-0.08, 5.62, 22.46], [0.17, 8.84, 24.21], [-2.78, 4.88, 24.78], [-5.99, 6.54, 25.42], [-3.78, 3.65, 44.44], [-0.79, 13.05, 43.72], [0.97, 10.3, 43.73], [-1.78, 2.55, 43.14], [0.64, 10.48, 41.75], [-1.08, 11.34, 41.05], [-2.22, 2.8, 41.12], [-2.8, 12.21, 40.41], [-2.77, 3.09, 39.05], [0.23, 12.49, 38.41], [-3.29, 12.49, 38.41], [-1.48, 13.36, 37.76], [1.81, 9.85, 36.34], [0.12, 10.72, 35.69], [-1.84, 13.56, 35.69], [-1.59, 11.59, 35.05], [-3.77, 10.92, 33.62], [-3.12, 3.27, 32.97], [-1.95, 11.79, 32.98], [-0.14, 12.67, 32.33], [-2.46, 12.06, 30.96], [1.33, 10.13, 30.28], [-0.68, 12.93, 30.28], [-0.38, 10.96, 29.53], [-2.69, 10.33, 28.33], [-4.8, 11.34, 28.08], [-0.97, 11.24, 27.6], [-4.02, 3.83, 26.55], [-7.69, 9.34, 44.44], [-0.01, 1.68, 43.72], [-7.63, 7.46, 43.73], [-5.69, 8.24, 43.14], [-7.96, 7.64, 41.75], [4.4, 8.5, 41.05], [-6.13, 8.48, 41.12], [2.67, 9.37, 40.41], [-6.68, 8.78, 39.05], [-8.37, 9.65, 38.41], [2.18, 9.65, 38.41], [-0.7, 1.99, 37.76], [-6.79, 7.01, 36.34], [-8.49, 7.88, 35.69], [-1.06, 2.19, 35.69], [3.89, 8.75, 35.05], [1.7, 8.08, 33.62], [-7.03, 8.95, 32.97], [3.52, 8.95, 32.98], [0.65, 1.29, 32.33], [3.04, 9.23, 30.98], [-7.3, 7.26, 30.3], [0.13, 1.59, 30.3], [-4.33, 16.63, 29.56], [2.61, 7.64, 28.34], [0.87, 8.51, 27.7], [4.57, 8.45, 27.64], [-7.88, 9.43, 26.93], [-2.22, 6.5, 44.44], [-3.92, 7.36, 43.72], [-2.16, 4.61, 43.73], [-0.21, 5.39, 43.14], [-2.49, 4.8, 41.75], [-4.2, 5.65, 41.05], [-0.65, 5.64, 41.12], [-5.93, 6.52, 40.41], [-1.2, 5.93, 39.05], [-2.9, 6.81, 38.41], [-6.42, 6.8, 38.41], [-4.61, 7.68, 37.76], [-1.31, 4.16, 36.34], [-3.01, 5.04, 35.69], [-4.97, 7.88, 35.69], [-4.72, 5.91, 35.05], [-2.21, 13.76, 33.62], [-1.56, 6.11, 32.97], [-5.08, 6.11, 32.98], [-3.26, 6.98, 32.33], [-5.57, 6.39, 30.95], [-1.85, 4.4, 30.25], [-3.78, 7.26, 30.29], [-3.58, 5.29, 29.52], [-1.28, 13.18, 28.32], [-3.3, 13.63, 26.79], [-4.31, 5.63, 27.65], [-2.49, 6.38, 26.55], [-6.13, 12.18, 44.44], [1.55, 4.52, 43.72], [-6.07, 10.3, 43.73], [-4.12, 11.08, 43.14], [-6.4, 10.48, 41.75], [1.27, 2.81, 41.05], [-4.56, 11.33, 41.12], [-0.46, 3.68, 40.41], [-5.11, 11.62, 39.05], [-6.81, 12.49, 38.41], [-0.95, 3.96, 38.41], [0.87, 4.83, 37.76], [-5.22, 9.85, 36.34], [-6.92, 10.72, 35.69], [0.51, 5.03, 35.69], [0.76, 3.06, 35.05], [-1.42, 2.39, 33.62], [-5.47, 11.8, 32.97], [0.4, 3.26, 32.98], [2.21, 4.14, 32.33], [-0.11, 3.56, 30.97], [-5.82, 10.06, 30.35], [1.67, 4.43, 30.27], [-7.46, 11.02, 29.49], [-0.53, 1.9, 28.4], [-2.31, 2.85, 27.59], [1.16, 2.81, 27.52], [-7.01, 12.68, 26.27], [-0.65, 9.34, 44.44], [-2.36, 10.21, 43.72], [-0.59, 7.46, 43.73], [1.35, 8.24, 43.14], [-0.93, 7.64, 41.75], [-2.64, 8.5, 41.05], [0.91, 8.48, 41.12], [-4.37, 9.37, 40.41], [0.36, 8.78, 39.05], [-1.34, 9.65, 38.41], [-4.86, 9.65, 38.41], [-3.04, 10.52, 37.76], [0.25, 7.01, 36.34], [-1.45, 7.88, 35.69], [-3.4, 10.72, 35.69], [-3.15, 8.75, 35.05], [-5.33, 8.08, 33.62], [0.01, 8.95, 32.97], [-3.51, 8.95, 32.98], [-1.7, 9.82, 32.33], [-4.01, 9.24, 30.95], [-0.25, 7.21, 30.3], [-2.2, 10.08, 30.29], [-1.95, 8.07, 29.55], [-4.28, 7.64, 28.28], [-6.07, 8.61, 27.62], [-2.44, 8.42, 27.61], [-0.78, 9.32, 26.76], [-4.56, 15.02, 44.44], [3.11, 7.36, 43.72], [-4.5, 13.14, 43.73], [-2.56, 13.92, 43.14], [-4.84, 13.33, 41.75], [2.83, 5.65, 41.05], [-3.0, 14.17, 41.12], [1.11, 6.52, 40.41], [-3.55, 14.46, 39.05], [-5.25, 15.34, 38.41], [0.62, 6.8, 38.41], [2.43, 7.68, 37.76], [-3.66, 12.69, 36.34], [-5.36, 13.57, 35.69], [2.07, 7.88, 35.69], [2.32, 5.91, 35.05], [0.14, 5.24, 33.62], [-3.9, 14.64, 32.97], [1.96, 6.11, 32.98], [3.77, 6.98, 32.33], [1.49, 6.39, 30.98], [-4.18, 13.0, 30.31], [3.25, 7.28, 30.3], [-5.88, 13.81, 29.46], [1.0, 4.83, 28.38], [-0.77, 5.59, 27.57], [2.88, 5.71, 27.56], [-4.99, 15.2, 26.66]], "relaxed_positions_A": [[-0.0, 8.81, 6.76], [-4.69, 11.82, 8.5], [-7.04, 7.9, 8.53], [-4.69, 14.9, 10.33], [-2.35, 10.28, 10.59], [-2.35, 13.19, 12.36], [-4.69, 8.92, 12.36], [-7.04, 7.66, 14.21], [0.0, 11.47, 14.37], [-4.69, 14.48, 16.22], [-2.35, 10.21, 16.22], [-4.69, 8.95, 18.07], [-2.35, 12.76, 18.22], [-7.04, 7.24, 20.07], [-4.69, 11.5, 20.07], [-2.27, 10.22, 21.85], [-4.56, 5.5, 21.99], [-4.59, 8.57, 23.46], [-2.4, 12.9, 23.52], [-4.06, 11.15, 25.5], [-4.69, 8.81, 6.76], [-0.0, 3.29, 8.5], [2.34, 7.9, 8.53], [-0.0, 6.37, 10.33], [-7.04, 10.28, 10.59], [2.35, 4.66, 12.36], [0.0, 0.39, 12.36], [2.35, 7.66, 14.21], [-4.69, 11.47, 14.37], [0.0, 5.95, 16.22], [-7.04, 10.21, 16.22], [0.0, 0.43, 18.07], [-7.04, 12.76, 18.22], [2.35, 7.24, 20.07], [0.0, 2.97, 20.07], [-7.05, 10.18, 21.88], [-4.89, 14.02, 22.12], [-8.94, 8.14, 24.23], [2.18, 3.98, 24.13], [-0.67, 2.58, 25.18], [-0.0, 0.28, 6.76], [-0.0, 11.82, 8.5], [-2.35, 7.9, 8.53], [-4.69, 6.37, 10.33], [2.34, 10.28, 10.59], [-2.35, 4.66, 12.36], [0.0, 8.92, 12.36], [-2.35, 7.66, 14.21], [0.0, 2.94, 14.37], [-4.69, 5.95, 16.22], [2.35, 10.21, 16.22], [0.0, 8.95, 18.07], [-2.35, 4.23, 18.22], [-2.35, 7.24, 20.07], [0.0, 11.5, 20.07], [2.33, 10.26, 21.8], [-0.1, 5.68, 22.6], [0.18, 8.9, 24.21], [-2.75, 4.88, 24.77], [-6.09, 6.56, 25.47], [-3.73, 3.65, 44.45], [-0.74, 13.04, 43.74], [1.02, 10.29, 43.75], [-1.73, 2.54, 43.16], [0.69, 10.48, 41.77], [-1.03, 11.33, 41.07], [-2.17, 2.79, 41.13], [-2.75, 12.2, 40.42], [-2.72, 3.08, 39.07], [0.28, 12.49, 38.42], [-3.24, 12.48, 38.43], [-1.43, 13.36, 37.78], [1.87, 9.84, 36.35], [0.17, 10.72, 35.71], [-1.79, 13.56, 35.71], [-1.54, 11.59, 35.06], [-3.72, 10.91, 33.64], [-3.07, 3.26, 32.99], [-1.9, 11.79, 32.99], [-0.08, 12.66, 32.35], [-2.44, 12.07, 30.98], [1.36, 10.13, 30.28], [-0.66, 12.94, 30.28], [-0.37, 10.96, 29.55], [-2.68, 10.34, 28.34], [-4.8, 11.32, 28.09], [-0.96, 11.26, 27.61], [-4.02, 3.83, 26.57], [-7.64, 9.33, 44.45], [0.04, 1.67, 43.74], [-7.58, 7.45, 43.75], [-5.64, 8.23, 43.16], [-7.91, 7.63, 41.77], [4.45, 8.49, 41.07], [-6.08, 8.48, 41.13], [2.72, 9.36, 40.42], [-6.63, 8.77, 39.07], [-8.32, 9.64, 38.42], [2.23, 9.64, 38.43], [-0.65, 1.98, 37.78], [-6.74, 7.0, 36.35], [-8.43, 7.87, 35.71], [-1.01, 2.18, 35.71], [3.94, 8.74, 35.06], [1.75, 8.07, 33.64], [-6.98, 8.95, 32.99], [3.57, 8.94, 32.99], [0.7, 1.29, 32.35], [3.07, 9.24, 31.01], [-7.26, 7.27, 30.28], [0.17, 1.59, 30.31], [-4.31, 16.64, 29.57], [2.61, 7.65, 28.37], [0.89, 8.53, 27.69], [4.56, 8.49, 27.64], [-7.86, 9.46, 27.03], [-2.17, 6.49, 44.45], [-3.87, 7.36, 43.74], [-2.1, 4.61, 43.75], [-0.16, 5.39, 43.16], [-2.44, 4.79, 41.77], [-4.15, 5.65, 41.07], [-0.6, 5.63, 41.13], [-5.88, 6.52, 40.42], [-1.15, 5.93, 39.07], [-2.85, 6.8, 38.42], [-6.37, 6.8, 38.43], [-4.55, 7.67, 37.78], [-1.26, 4.16, 36.35], [-2.96, 5.03, 35.71], [-4.92, 7.87, 35.71], [-4.67, 5.9, 35.06], [-2.15, 13.76, 33.64], [-1.51, 6.1, 32.99], [-5.03, 6.1, 32.99], [-3.21, 6.97, 32.35], [-5.54, 6.4, 30.98], [-1.82, 4.41, 30.26], [-3.75, 7.26, 30.29], [-3.55, 5.29, 29.53], [-1.26, 13.19, 28.35], [-3.38, 13.59, 26.76], [-4.3, 5.65, 27.64], [-2.49, 6.39, 26.56], [-6.08, 12.18, 44.45], [1.6, 4.52, 43.74], [-6.01, 10.29, 43.75], [-4.07, 11.07, 43.16], [-6.35, 10.48, 41.77], [1.32, 2.8, 41.07], [-4.51, 11.32, 41.13], [-0.41, 3.67, 40.42], [-5.06, 11.61, 39.07], [-6.76, 12.49, 38.42], [-0.9, 3.95, 38.43], [0.92, 4.83, 37.78], [-5.17, 9.84, 36.35], [-6.87, 10.72, 35.71], [0.56, 5.03, 35.71], [0.81, 3.06, 35.06], [-1.37, 2.39, 33.64], [-5.42, 11.79, 32.99], [0.45, 3.26, 32.99], [2.26, 4.13, 32.35], [-0.08, 3.56, 31.01], [-5.79, 10.07, 30.36], [1.68, 4.44, 30.29], [-7.44, 11.03, 29.52], [-0.54, 1.92, 28.44], [-2.32, 2.85, 27.61], [1.16, 2.85, 27.53], [-7.05, 12.7, 26.29], [-0.6, 9.33, 44.45], [-2.31, 10.2, 43.74], [-0.54, 7.45, 43.75], [1.4, 8.23, 43.16], [-0.88, 7.63, 41.77], [-2.59, 8.49, 41.07], [0.96, 8.48, 41.13], [-4.32, 9.36, 40.42], [0.41, 8.77, 39.07], [-1.29, 9.64, 38.42], [-4.81, 9.64, 38.43], [-2.99, 10.51, 37.78], [0.3, 7.0, 36.35], [-1.4, 7.87, 35.71], [-3.35, 10.71, 35.71], [-3.1, 8.74, 35.06], [-5.28, 8.07, 33.64], [0.06, 8.95, 32.99], [-3.46, 8.94, 32.99], [-1.65, 9.82, 32.35], [-3.99, 9.24, 30.98], [-0.22, 7.23, 30.3], [-2.18, 10.09, 30.29], [-1.93, 8.08, 29.55], [-4.26, 7.64, 28.31], [-6.05, 8.63, 27.67], [-2.43, 8.43, 27.61], [-0.77, 9.34, 26.78], [-4.51, 15.02, 44.45], [3.17, 7.36, 43.74], [-4.45, 13.13, 43.75], [-2.51, 13.92, 43.16], [-4.79, 13.32, 41.77], [2.88, 5.65, 41.07], [-2.95, 14.16, 41.13], [1.16, 6.52, 40.42], [-3.5, 14.45, 39.07], [-5.2, 15.33, 38.42], [0.67, 6.8, 38.43], [2.48, 7.67, 37.78], [-3.61, 12.68, 36.35], [-5.31, 13.56, 35.71], [2.12, 7.87, 35.71], [2.37, 5.9, 35.06], [0.19, 5.23, 33.64], [-3.85, 14.63, 32.99], [2.01, 6.1, 32.99], [3.83, 6.97, 32.35], [1.52, 6.4, 31.01], [-4.15, 12.99, 30.28], [3.27, 7.28, 30.31], [-5.87, 13.82, 29.48], [0.99, 4.86, 28.42], [-0.77, 5.59, 27.56], [2.88, 5.73, 27.57], [-5.02, 15.24, 26.66]], "largest_force_eV_per_A": 0.04}, "notes_on_the_results": {"warnings": ["KLaTe₂'s bare levels, and so the dipole, are those of its partly filled plane, and may be far from a real surface's. So may the line-up, where the crystals hardly bond.", "The joined cell has rearranged, moving an atom of Te in KLaTe₂ by 3.8 Å and an atom of O in AgScO₂ by 1.6 Å, and another search could end elsewhere.", "The crystals have begun to react or mix, and the values include that. These atoms have lost at least half of their shortest bonds to their own crystal, and are bonded to the other: 2 Ag of AgScO₂ (from O to Te)."]}, "run_times": ["structure search with the learned potential PET-MAD and D3 (228 atoms): 555 s on 16 vCPUs (AMD EPYC).", "r²SCAN+rVV10 potentials and edges of a bulk crystal in our DFT code, 2 runs (4 atoms): 5 s each on 16 vCPUs (AMD EPYC).", "HSE06 band edges of a bulk crystal in our DFT code, 2 runs (4 atoms): 9 s each on 16 vCPUs (AMD EPYC).", "r²SCAN+rVV10 relaxation of a slab in our DFT code, 3 runs (60 to 228 atoms): 68 to 2,540 s each on 16 vCPUs (Intel Xeon).", "r²SCAN+rVV10 single point of a slab in our DFT code, 3 runs (60 to 228 atoms): 54 to 449 s each on 16 vCPUs (Intel Xeon)."]}